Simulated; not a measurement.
{"formula": "La4ZnAl3", "space_group": "P4/mmm", "property": "Bader charges", "method": {"name": "r²SCAN, with Bader's analysis of the density", "program": "our DFT code", "known_error": "In our tests on over 100 crystals, our DFT code's and VASP's mean charges of an element differed by 0.01 e in the median, and by about 0.3 e at most, in perchlorates, where our DFT code's match a calculation with all the electrons."}, "notes": ["A Bader charge is not an oxidation state: in a salt it's usually smaller, and in an alloy it also counts how the atoms share the space.", "Our own script averages the atoms' charges, and gives any maximum of the density on a bond between two like atoms of a non-metal or metalloid to those atoms.", "Electrons between the atoms, as in an electride, count as an atom's unless the density has a maximum there."], "structure": {"cell": {"a": 3.754, "c": 15.572}, "sites": [["La", "2g", 0, 0, 0.122], ["La", "2g", 0, 0, 0.3739], ["Zn", "1c", 0.5, 0.5, 0], ["Al", "1d", 0.5, 0.5, 0.5], ["Al", "2h", 0.5, 0.5, 0.2458]], "relaxed_in": "r²SCAN", "starting_structure": "a guess, made by putting other elements into a known structure and scaling its cell"}, "values": {"mean_charges_e": {"La": 1.11, "Zn": -1.05, "Al": -1.13}, "mean_basin_volumes_Å3": {"La": 25.5, "Zn": 27.0, "Al": 30.2}}, "ground_state": {"method": "r²SCAN", "program": "our DFT code", "energy_above_hull_meV_per_atom": 66, "magnetic_order": "none"}, "run_times": {"this_property": ["Our DFT code, r²SCAN single point with Bader charges (8 atoms, 392 k-points): 20 s on 4 vCPUs (AMD EPYC)."]}}